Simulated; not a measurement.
{"formula": "Tl3(HSeO4)(SeO4)", "space_group": "Cm", "property": "band gap", "method": {"name": "HSE06, without phonons or spin–orbit coupling, but for the values that name the coupling", "program": "dft", "known_error": "In our tests on 56 compounds of Tl, Pb or Bi, HSE06 without spin–orbit coupling missed the measured gap by 0.5 eV on average, and was usually too wide."}, "notes": ["HSE06's band edges were sought on its k-mesh, at points where the ground state's bands lie at or near their edges, and where its own levels pointed to a narrower gap. So a place that symmetry doesn't fix is usually taken from those bands, and is only rough.", "The change that spin–orbit coupling makes to the gap is from HSE06 made self-consistent with it.", "In our tests on 16 gaps under 4 eV, HSE06 with the coupling was 0.2 eV narrower than measured on average, and it can be 1 eV narrower in an ionic crystal.", "Coordinates of k are in the reciprocal axes of the conventional cell."], "structure": {"cell": {"a": 10.385, "b": 5.997, "c": 8.216, "beta": 113.03}, "sites": [["Tl", "2a", 0, 0, 0], ["Tl", "2a", 0.1974, 0, 0.5825], ["Tl", "2a", 0.3905, 0, 0.201], ["H", "2a", 0.6663, 0, 0.5976], ["Se", "2a", 0.6211, 0, 0.8419], ["Se", "2a", 0.7773, 0, 0.3695], ["O", "2a", 0.4746, 0, 0.8694], ["O", "2a", 0.5723, 0, 0.6127], ["O", "2a", 0.8114, 0, 0.5856], ["O", "2a", 0.9224, 0, 0.3341], ["O", "4b", 0.1847, 0.2732, 0.2855], ["O", "4b", 0.2133, 0.2728, 0.9104]], "relaxed_in": "r²SCAN", "starting_structure": "a guess, made by putting other elements into another crystal's structure, and relaxing or resizing it with learned potentials"}, "values": {"band_gap_eV": 4.88, "gap_type": "indirect, but nearly direct", "valence_top_at": "near k = (1, 0.2, 0)", "conduction_bottom_at": "near k = (0.17, 0, −0.5)", "least_direct_gap_eV": 4.89, "least_direct_gap_at": "zone-boundary point k = (1, 0, 0)", "band_gap_with_spin_orbit_eV": 4.69, "gap_type_with_spin_orbit": "direct, or nearly so", "least_direct_gap_with_spin_orbit_eV": 4.69}, "ground_state": {"method": "r²SCAN", "program": "dft", "energy_above_hull_meV_per_atom": 5, "band_gap_eV": 3.96, "band_gap_with_spin_orbit_eV": 3.85, "magnetic_order": "none"}, "run_times": {"this_property": ["HSE06 single point with band energies, 2 runs (14 atoms): 10 s (18 k-points, bands at 5 k-points) and 18 s (30 k-points, bands at 7 k-points) on 16 vCPUs (AMD EPYC).", "HSE06+SOC single point with band energies (14 atoms, 18 k-points, bands at 5 k-points): 2.2 min on 16 vCPUs (Intel Xeon).", "Together these used 42 vCPU-minutes."]}}